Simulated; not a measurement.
{"formula": "Ce2O(AsO4)2", "space_group": "Cmce", "property": "Bader charges", "method": {"name": "r²SCAN, with Bader's analysis of the density", "program": "our DFT code", "known_error": "In our tests on over 100 crystals, our DFT code's and VASP's mean charges of an element differed by 0.01 e in the median, and by about 0.3 e at most, in perchlorates, where our DFT code's match a calculation with all the electrons."}, "notes": ["Sites are numbered by element in the order of the structure's list, and are given only where an element's atoms differ by 0.05 e or more.", "A Bader charge is not an oxidation state: in a salt it's usually smaller, and in an alloy it also counts how the atoms share the space.", "Our own script averages the atoms' charges, and gives any maximum of the density on a bond between two like atoms of a non-metal or metalloid to those atoms.", "The remaining notes are on the crystal's structure and ground state.", "The gap in r²SCAN is typically 20 to 30% too narrow, by our tests."], "values": {"mean_charges_e": {"Ce": 2.52, "As": 2.87, "O": -1.2}, "charges_of_unlike_sites_e": {"O1": -1.05, "O2": -1.2, "O3": -1.21, "O4": -1.23}, "mean_basin_volumes_Å3": {"Ce": 15.7, "As": 8.1, "O": 17.5}}, "structure": {"cell": {"a": 7.223, "b": 9.342, "c": 12.988}, "sites": [["Ce", "8f", 0, 0.2025, 0.0653], ["As", "8f", 0, 0.1025, 0.3551], ["O", "4a", 0, 0, 0], ["O", "8f", 0, 0.0732, 0.6199], ["O", "8f", 0, 0.1284, 0.2284], ["O", "16g", 0.1768, 0.1871, 0.4166]], "relaxed_in": "r²SCAN", "starting_structure": "a guess, made by putting other elements into another crystal's structure, and relaxing or resizing it with learned potentials"}, "ground_state": {"method": "r²SCAN", "program": "our DFT code", "energy_above_hull_meV_per_atom": 0, "magnetic_order": "none"}, "notes_on_the_results": {"notes": ["The basins leave out 7% of the cell, where the density is under 0.001 electrons per bohr³."]}, "run_times": {"this_property": ["Our DFT code, r²SCAN single point with Bader charges (26 atoms, 100 k-points): 39 s on 16 vCPUs (Intel Xeon)."]}}